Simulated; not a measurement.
{"formula": "Rb2Li3AlO4", "space_group": "Ibam", "property": "band gap", "method": {"name": "HSE06, without phonons or spin–orbit coupling, but for the values that name the coupling", "program": "dft", "known_error": "In our tests on crystals other than halides to which it gave 4 to 6 eV, HSE06 missed 14 measured band gaps by 0.4 eV on average, nearly always too narrow, and 28 edges of absorption by as much, either way."}, "notes": ["Coordinates of k are in the reciprocal axes of the conventional cell."], "values": {"band_gap_eV": 5.73, "gap_type": "indirect", "valence_top_at": "zone-boundary point k = (0, 0, 1)", "conduction_bottom_at": "Γ", "least_direct_gap_eV": 5.89, "least_direct_gap_at": "Γ", "band_gap_with_spin_orbit_eV": 5.73}, "structure": {"cell": {"a": 4.848, "b": 9.602, "c": 11.352}, "sites": [["Rb", "8j", 0.2311, 0.1298, 0], ["Li", "4a", 0, 0, 0.25], ["Li", "8g", 0, 0.239, 0.25], ["Al", "4b", 0.5, 0, 0.25], ["O", "16k", 0.225, 0.3857, 0.1726]], "relaxed_in": "r²SCAN", "starting_structure": "a guess, made by putting other elements into another crystal's structure, and relaxing or resizing it with learned potentials"}, "ground_state": {"method": "r²SCAN", "program": "dft", "energy_above_hull_meV_per_atom": 0, "band_gap_eV": 4.89, "magnetic_order": "none"}, "notes_on_the_results": {"notes": ["Spin–orbit coupling doesn't change the gap in r²SCAN on this structure, and so is taken not to change HSE06's."]}, "run_times": {"this_property": ["HSE06 single point with band energies (20 atoms, 24 k-points, bands at 2 k-points): 15 s on 16 vCPUs (Intel Xeon).", "r²SCAN+SOC single point with band energies (20 atoms, 45 k-points, with a search for the band edges over many further k-points): 8 s on 16 vCPUs (AMD EPYC).", "Together these used 6.1 vCPU-minutes.", "Of these, the runs added for a study of the band edges with spin–orbit coupling (methods run: r²SCAN+SOC) used 2.1 vCPU-minutes.", "A calculation may also rest on runs that weren't added for it."]}}